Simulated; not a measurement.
{"series": "Selective deposition: HfCl₄ [hafnium tetrachloride] on a layer of iPrOH [isopropanol] on each surface", "what_changes": "the surface", "about": "These values are gathered from the members' own records, and the series may have further members that aren't given here. A pair of members is compared in the methods that have both. The methods disagree on it if two put it in opposite orders, each by more than any stated margin, and it's otherwise too close to tell if one is within that margin. Signs are counted likewise. A percentage is null where the mean size is within the margin. Agreement between methods doesn't show that they're right.", "quantities": [{"quantity": "the whole precursor's adsorption energy on the full layer, in eV", "methods_and_checks": ["Plane-wave PAW DFT on slabs in the DFT code. Learned potentials proposed the structures, r²SCAN+rVV10 converged them, and any other method is a single point on those. Energies have no zero-point terms. Each member has the fastest of its searched reactions, by transition-state theory at 250 °C and 10 Pa, so the sort can change along the series. A product can fall back until its by-product leaves, or until a further step uses it up, which is assumed to take a second. An H atom that splits off an arriving molecule on a metal is assumed not to return. The layer is one packing in a small periodic cell, on an ideal slab, and a missing molecule repeats in every cell. A real layer has a range of gaps, and boundaries and dirt, and can spread aside to make room. A co-reactant can also change it, as by hydrolysing a silane's remaining ligands. So these numbers don't say whether a real film grows. No barrier in a layer has been checked against a measurement. Forty cases on layers were searched again, from another seed and with twice the effort. In r²SCAN+rVV10, 76 bound states moved by 0.06 eV on average (5% of the binding), and three were lower by 0.2 to 0.9 eV. 126 reactions' tops moved by 0.15 eV (13% of their mean distance from the gas's level): 12 were lower by 0.2 to 1.3 eV, and 14 higher by 0.2 to 1.0. So the fastest rate at 250 °C moved over a hundredfold on 17 of 75 faces. Both searches share their potentials and their rules for sites, and can miss the same path. These are calculated steps on ideal slabs, and no forecast of whether or where a film grows, even where the methods agree. A rule that we built on such steps called 22 of 50 published cases of selective deposition rightly (44%), where always saying “no selectivity” gets 25."], "members": [{"member": "amorphous HfO₂ with 6.7 OH per nm²", "r²SCAN+rVV10": -0.45, "rev-vdW-DF2": -0.4, "optB88-vdW": -0.61, "HSE06-D3(BJ)": -0.58, "ωB97M-V": -0.52}, {"member": "bare Ru(0001)", "note": "It binds more strongly beyond a barrier to its entry.", "r²SCAN+rVV10": -0.44, "rev-vdW-DF2": -0.34, "optB88-vdW": -0.52}, {"member": "bare W(110)", "note": "It binds more strongly beyond a barrier to its entry.", "r²SCAN+rVV10": -0.38, "rev-vdW-DF2": -0.33, "optB88-vdW": -0.49}]}, {"quantity": "the energy of the fastest reaction's top on the full layer, from the reactants, in eV", "methods_and_checks": ["Plane-wave PAW DFT on slabs in the DFT code. Learned potentials proposed the structures, r²SCAN+rVV10 converged them, and any other method is a single point on those. Energies have no zero-point terms. Each member has the fastest of its searched reactions, by transition-state theory at 250 °C and 10 Pa, so the sort can change along the series. A product can fall back until its by-product leaves, or until a further step uses it up, which is assumed to take a second. An H atom that splits off an arriving molecule on a metal is assumed not to return. The layer is one packing in a small periodic cell, on an ideal slab, and a missing molecule repeats in every cell. A real layer has a range of gaps, and boundaries and dirt, and can spread aside to make room. A co-reactant can also change it, as by hydrolysing a silane's remaining ligands. So these numbers don't say whether a real film grows. No barrier in a layer has been checked against a measurement. Forty cases on layers were searched again, from another seed and with twice the effort. In r²SCAN+rVV10, 76 bound states moved by 0.06 eV on average (5% of the binding), and three were lower by 0.2 to 0.9 eV. 126 reactions' tops moved by 0.15 eV (13% of their mean distance from the gas's level): 12 were lower by 0.2 to 1.3 eV, and 14 higher by 0.2 to 1.0. So the fastest rate at 250 °C moved over a hundredfold on 17 of 75 faces. Both searches share their potentials and their rules for sites, and can miss the same path. These are calculated steps on ideal slabs, and no forecast of whether or where a film grows, even where the methods agree. A rule that we built on such steps called 22 of 50 published cases of selective deposition rightly (44%), where always saying “no selectivity” gets 25."], "members": [{"member": "amorphous HfO₂ with 6.7 OH per nm²", "note": "[C₃H₇O]* + HfCl₄ → Cl* + [C₃H₇O]HfCl₃, where the inhibitor's group is in square brackets. Its top is a constrained structure, and no saddle. Somewhere on its path other bonds changed too, or an inhibitor was pushed up.", "r²SCAN+rVV10": 0.4, "rev-vdW-DF2": 0.67, "optB88-vdW": 0.43, "HSE06-D3(BJ)": 0.27, "ωB97M-V": 0.26}, {"member": "bare Ru(0001)", "note": "HfCl₄ → HfCl₃* + Cl*. Its top is a constrained structure, and no saddle. Somewhere on its path inhibitors have moved across the face, with no barrier calculated for that.", "r²SCAN+rVV10": -0.21, "rev-vdW-DF2": 0.05, "optB88-vdW": -0.13}, {"member": "bare W(110)", "note": "HfCl₄ → HfCl₃* + Cl*. Its top is a constrained structure, and no saddle. Somewhere on its path inhibitors have moved across the face, with no barrier calculated for that.", "r²SCAN+rVV10": 0.33, "rev-vdW-DF2": 0.72, "optB88-vdW": 0.51}]}, {"quantity": "the whole precursor's adsorption energy on the layer with one molecule missing, in eV", "methods_and_checks": ["Plane-wave PAW DFT on slabs in the DFT code. Learned potentials proposed the structures, r²SCAN+rVV10 converged them, and any other method is a single point on those. Energies have no zero-point terms. Each member has the fastest of its searched reactions, by transition-state theory at 250 °C and 10 Pa, so the sort can change along the series. A product can fall back until its by-product leaves, or until a further step uses it up, which is assumed to take a second. An H atom that splits off an arriving molecule on a metal is assumed not to return. The layer is one packing in a small periodic cell, on an ideal slab, and a missing molecule repeats in every cell. A real layer has a range of gaps, and boundaries and dirt, and can spread aside to make room. A co-reactant can also change it, as by hydrolysing a silane's remaining ligands. So these numbers don't say whether a real film grows. No barrier in a layer has been checked against a measurement. Forty cases on layers were searched again, from another seed and with twice the effort. In r²SCAN+rVV10, 76 bound states moved by 0.06 eV on average (5% of the binding), and three were lower by 0.2 to 0.9 eV. 126 reactions' tops moved by 0.15 eV (13% of their mean distance from the gas's level): 12 were lower by 0.2 to 1.3 eV, and 14 higher by 0.2 to 1.0. So the fastest rate at 250 °C moved over a hundredfold on 17 of 75 faces. Both searches share their potentials and their rules for sites, and can miss the same path. These are calculated steps on ideal slabs, and no forecast of whether or where a film grows, even where the methods agree. A rule that we built on such steps called 22 of 50 published cases of selective deposition rightly (44%), where always saying “no selectivity” gets 25."], "members": [{"member": "amorphous HfO₂ with 6.7 OH per nm²", "r²SCAN+rVV10": -0.42, "rev-vdW-DF2": -0.37, "optB88-vdW": -0.57, "HSE06-D3(BJ)": -0.53, "ωB97M-V": -0.47}, {"member": "bare Ru(0001)", "r²SCAN+rVV10": -3.42, "rev-vdW-DF2": -2.93, "optB88-vdW": -3.01}, {"member": "bare W(110)", "r²SCAN+rVV10": -0.37, "rev-vdW-DF2": -0.31, "optB88-vdW": -0.47}]}, {"quantity": "the energy of the fastest reaction's top on the layer with one molecule missing, from the reactants, in eV", "methods_and_checks": ["Plane-wave PAW DFT on slabs in the DFT code. Learned potentials proposed the structures, r²SCAN+rVV10 converged them, and any other method is a single point on those. Energies have no zero-point terms. Each member has the fastest of its searched reactions, by transition-state theory at 250 °C and 10 Pa, so the sort can change along the series. A product can fall back until its by-product leaves, or until a further step uses it up, which is assumed to take a second. An H atom that splits off an arriving molecule on a metal is assumed not to return. The layer is one packing in a small periodic cell, on an ideal slab, and a missing molecule repeats in every cell. A real layer has a range of gaps, and boundaries and dirt, and can spread aside to make room. A co-reactant can also change it, as by hydrolysing a silane's remaining ligands. So these numbers don't say whether a real film grows. No barrier in a layer has been checked against a measurement. Forty cases on layers were searched again, from another seed and with twice the effort. In r²SCAN+rVV10, 76 bound states moved by 0.06 eV on average (5% of the binding), and three were lower by 0.2 to 0.9 eV. 126 reactions' tops moved by 0.15 eV (13% of their mean distance from the gas's level): 12 were lower by 0.2 to 1.3 eV, and 14 higher by 0.2 to 1.0. So the fastest rate at 250 °C moved over a hundredfold on 17 of 75 faces. Both searches share their potentials and their rules for sites, and can miss the same path. These are calculated steps on ideal slabs, and no forecast of whether or where a film grows, even where the methods agree. A rule that we built on such steps called 22 of 50 published cases of selective deposition rightly (44%), where always saying “no selectivity” gets 25."], "members": [{"member": "amorphous HfO₂ with 6.7 OH per nm²", "note": "[C₃H₇O]* + HfCl₄ → Cl* + [C₃H₇O]HfCl₃, where the inhibitor's group is in square brackets. Its top is a constrained structure, and no saddle. ", "r²SCAN+rVV10": 0.21, "rev-vdW-DF2": 0.46, "optB88-vdW": 0.21, "HSE06-D3(BJ)": 0.18, "ωB97M-V": 0.17}, {"member": "bare Ru(0001)", "note": "[C₃H₇O]* + HfCl₄ → Cl* + [C₃H₇O]HfCl₃*, where the inhibitor's group is in square brackets.", "r²SCAN+rVV10": -3.2, "rev-vdW-DF2": -2.73, "optB88-vdW": -2.79}, {"member": "bare W(110)", "note": "HfCl₄ → HfCl₃* + Cl*.", "r²SCAN+rVV10": -2.57, "rev-vdW-DF2": -2.21, "optB88-vdW": -2.25}]}]}